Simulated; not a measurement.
{"series": "Ordered monolayers: R = octyl; bare GaN(10-10); 3.04 molecules per nm²", "what_changes": "the head", "about": "These values are gathered from the members' own records, and the series may have further members that aren't given here. A pair of members is compared in the methods that have both. The methods disagree on it if two put it in opposite orders, each by more than any stated margin, and it's otherwise too close to tell if one is within that margin. Signs are counted likewise. A percentage is null where the mean size is within the margin. Agreement between methods doesn't show that they're right.", "quantities": [{"quantity": "the energy of the equation, per molecule, in eV", "methods_and_checks": ["Plane-wave PAW DFT in VASP 6.6.1, at 0 K with no vibrations. rev-vdW-DF2 relaxed the structures, and r²SCAN+rVV10, optB88-vdW and BEEF-vdW are single points on those. These calculations missed our marks against measured monolayers, as their changes of work function are off by 69 to 87%, mostly too negative, and their energies are unchecked. A second, harder search of 55 random layers found a packing over 0.1 eV lower for 3 of them, by up to 0.3 eV (16%). It moved their changes of work function, which depend strongly on the packing, by about 0.14 eV (12%) on average, and by up to 1.6 eV."], "members": [{"member": "R–COOH → RCOO* + H*", "rev-vdW-DF2": -3.98, "r²SCAN+rVV10": -4.27, "optB88-vdW": -4.36, "BEEF-vdW": -3.71}, {"member": "R–NH₂ → RNH₂*", "note": "Protons moved as it relaxed. In each cell the molecules have given 1 to the face, where by the equation they give none. The values are of the relaxed structure.", "rev-vdW-DF2": -2.68, "r²SCAN+rVV10": -2.88, "optB88-vdW": -3.01, "BEEF-vdW": -2.31}, {"member": "R–OH → RO* + H*", "rev-vdW-DF2": -3.02, "r²SCAN+rVV10": -3.22, "optB88-vdW": -3.35, "BEEF-vdW": -2.79}, {"member": "R–PO(OH)₂ → RPO₃H* + H*", "note": "Protons moved as it relaxed. In each cell the molecules have given 2 to the face, where by the equation they give 1. The values are of the relaxed structure.", "rev-vdW-DF2": -5.69, "r²SCAN+rVV10": -6.14, "optB88-vdW": -6.11, "BEEF-vdW": -5.28}, {"member": "R–SH → RS* + H*", "rev-vdW-DF2": -3.35, "r²SCAN+rVV10": -3.59, "optB88-vdW": -3.68, "BEEF-vdW": -2.94}, {"member": "R–SO₃H → RSO₃* + H*", "rev-vdW-DF2": -4.37, "r²SCAN+rVV10": -4.71, "optB88-vdW": -4.79, "BEEF-vdW": -4.09}], "agreement": {"margin": 0.1, "all methods": {"on_each_member's_sign": {"agree": 6, "disagree": 0}, "on_each_pair's_order": {"agree": 15, "disagree": 0}}, "r²SCAN+rVV10 against rev-vdW-DF2": {"on_each_member's_sign": {"agree": 6, "disagree": 0}, "on_each_pair's_order": {"agree": 15, "disagree": 0}, "mean_difference": -0.287, "mean_absolute_difference_as_percent_of_the_mean_size": 7.4, "mean_absolute_difference_in_changes_between_members_as_percent_of_their_mean_size": 8.7}, "optB88-vdW against rev-vdW-DF2": {"on_each_member's_sign": {"agree": 6, "disagree": 0}, "on_each_pair's_order": {"agree": 15, "disagree": 0}, "mean_difference": -0.368, "mean_absolute_difference_as_percent_of_the_mean_size": 9.6, "mean_absolute_difference_in_changes_between_members_as_percent_of_their_mean_size": 3.9}, "BEEF-vdW against rev-vdW-DF2": {"on_each_member's_sign": {"agree": 6, "disagree": 0}, "on_each_pair's_order": {"agree": 15, "disagree": 0}, "mean_difference": 0.328, "mean_absolute_difference_as_percent_of_the_mean_size": 8.5, "mean_absolute_difference_in_changes_between_members_as_percent_of_their_mean_size": 7.1}}}, {"quantity": "the change of work function, in eV", "methods_and_checks": ["Plane-wave PAW DFT in VASP 6.6.1, at 0 K with no vibrations. rev-vdW-DF2 relaxed the structures, and r²SCAN+rVV10, optB88-vdW and BEEF-vdW are single points on those. These calculations missed our marks against measured monolayers, as their changes of work function are off by 69 to 87%, mostly too negative, and their energies are unchecked. A second, harder search of 55 random layers found a packing over 0.1 eV lower for 3 of them, by up to 0.3 eV (16%). It moved their changes of work function, which depend strongly on the packing, by about 0.14 eV (12%) on average, and by up to 1.6 eV."], "members": [{"member": "R–COOH → RCOO* + H*", "rev-vdW-DF2": -1.27, "r²SCAN+rVV10": -1.25, "optB88-vdW": -1.26, "BEEF-vdW": -1.17}, {"member": "R–NH₂ → RNH₂*", "note": "Protons moved as it relaxed. In each cell the molecules have given 1 to the face, where by the equation they give none. The values are of the relaxed structure.", "rev-vdW-DF2": -0.76, "r²SCAN+rVV10": -0.7, "optB88-vdW": -0.75, "BEEF-vdW": -0.65}, {"member": "R–OH → RO* + H*", "rev-vdW-DF2": -0.06, "r²SCAN+rVV10": 0.0, "optB88-vdW": -0.05, "BEEF-vdW": 0.05}, {"member": "R–PO(OH)₂ → RPO₃H* + H*", "note": "Protons moved as it relaxed. In each cell the molecules have given 2 to the face, where by the equation they give 1. The values are of the relaxed structure.", "rev-vdW-DF2": 0.48, "r²SCAN+rVV10": 0.61, "optB88-vdW": 0.5, "BEEF-vdW": 0.66}, {"member": "R–SH → RS* + H*", "rev-vdW-DF2": -0.24, "r²SCAN+rVV10": -0.17, "optB88-vdW": -0.23, "BEEF-vdW": -0.12}, {"member": "R–SO₃H → RSO₃* + H*", "rev-vdW-DF2": -0.43, "r²SCAN+rVV10": -0.37, "optB88-vdW": -0.42, "BEEF-vdW": -0.32}], "agreement": {"margin": 0.3, "all methods": {"on_each_member's_sign": {"agree": 4, "disagree": 0, "too_close_to_tell": 2}, "on_each_pair's_order": {"agree": 13, "disagree": 0, "too_close_to_tell": 2}}, "r²SCAN+rVV10 against rev-vdW-DF2": {"on_each_member's_sign": {"agree": 4, "disagree": 0, "too_close_to_tell": 2}, "on_each_pair's_order": {"agree": 13, "disagree": 0, "too_close_to_tell": 2}, "mean_difference": 0.0667, "mean_absolute_difference_as_percent_of_the_mean_size": 12.3, "mean_absolute_difference_in_changes_between_members_as_percent_of_their_mean_size": 5.3}, "optB88-vdW against rev-vdW-DF2": {"on_each_member's_sign": {"agree": 4, "disagree": 0, "too_close_to_tell": 2}, "on_each_pair's_order": {"agree": 13, "disagree": 0, "too_close_to_tell": 2}, "mean_difference": 0.0117, "mean_absolute_difference_as_percent_of_the_mean_size": 2.2, "mean_absolute_difference_in_changes_between_members_as_percent_of_their_mean_size": 0.5}, "BEEF-vdW against rev-vdW-DF2": {"on_each_member's_sign": {"agree": 4, "disagree": 0, "too_close_to_tell": 2}, "on_each_pair's_order": {"agree": 13, "disagree": 0, "too_close_to_tell": 2}, "mean_difference": 0.122, "mean_absolute_difference_as_percent_of_the_mean_size": 22.5, "mean_absolute_difference_in_changes_between_members_as_percent_of_their_mean_size": 3.9}}}]}